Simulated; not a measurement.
{"series": "S in intermetallic compounds, between the sites", "what_changes": "the host", "about": "These values are gathered from the members' own records, and the series may have further members that aren't given here. A pair of members is compared in the methods that have both. The methods disagree on it if two put it in opposite orders, each by more than any stated margin, and it's otherwise too close to tell if one is within that margin. Signs are counted likewise. A percentage is null where the mean size is within the margin. Agreement between methods doesn't show that they're right.", "quantities": [{"quantity": "the static solution energy from the guest's element, in eV", "methods_and_checks": ["The guest's element is taken as S₂ gas, which is not its standard state. Calculated in VASP, in an ideal crystal, at r²SCAN's structures, which began from learned potentials' searches. The other methods are single points. We found no sound measurement for this sort of guest and host, so these values are unchecked."], "members": [{"member": "Al₃Sc", "r²SCAN": 1.48, "r²SCAN+rVV10": 1.32, "PBEsol": 1.24, "RPBE": 1.62}, {"member": "ScAl", "r²SCAN": -1.06, "r²SCAN+rVV10": -1.22, "PBEsol": -1.22, "RPBE": -0.69}, {"member": "TiAl", "note": "Its own record lists a doubt.", "r²SCAN+rVV10": -0.35, "PBEsol": -0.7, "RPBE": 0.07}, {"member": "TiAl₃", "r²SCAN": 1.41, "r²SCAN+rVV10": 1.25, "PBEsol": 0.84, "RPBE": 1.52}, {"member": "CoAl", "note": "Its own record lists a doubt.", "r²SCAN": 5.41, "r²SCAN+rVV10": 5.27, "PBEsol": 4.32, "RPBE": 4.66}, {"member": "NiAl", "r²SCAN": 3.64, "r²SCAN+rVV10": 3.5, "PBEsol": 2.96, "RPBE": 3.36}, {"member": "Ni₂Al₃", "note": "In its lowest form the guest has taken a host atom's site, and pushed that atom out. In the lowest interstitial at least one of the host's atoms has left its own site, which may take a high barrier. The values assume that such an atom stays near, though it may go off altogether and leave the guest with a vacancy. By the quicker settings, the guest in the undisturbed crystal lies about 0.5 eV higher, and would have a higher solution energy, a stronger binding to vacancies and perhaps a lower barrier, by up to that much. Its own record lists a doubt.", "r²SCAN": 0.74, "r²SCAN+rVV10": 0.53, "PBEsol": 0.28, "RPBE": 0.8}, {"member": "Ni₃Al", "note": "Its own record lists a doubt.", "r²SCAN+rVV10": 0.53, "PBEsol": 0.01, "RPBE": 0.69}, {"member": "CuAl₂", "r²SCAN+rVV10": -0.34, "PBEsol": -0.34, "RPBE": -0.05}, {"member": "NbAl₃", "r²SCAN": 3.25, "r²SCAN+rVV10": 3.11, "PBEsol": 2.64, "RPBE": 3.17}, {"member": "RuAl", "r²SCAN": 2.19, "r²SCAN+rVV10": 2.06, "PBEsol": 1.87, "RPBE": 2.35}, {"member": "Ru₂Al₃", "r²SCAN": 1.66, "r²SCAN+rVV10": 1.51, "PBEsol": 1.16, "RPBE": 1.74}, {"member": "RhAl", "note": "Its own record lists a doubt.", "r²SCAN": 5.13, "r²SCAN+rVV10": 5.06, "PBEsol": 4.49, "RPBE": 4.69}, {"member": "IrAl", "note": "Its own record lists a doubt.", "r²SCAN": 6.29, "r²SCAN+rVV10": 6.17, "PBEsol": 5.48, "RPBE": 5.68}, {"member": "PtAl₂", "note": "In its lowest form the guest has taken a host atom's site, and pushed that atom out. In the lowest interstitial at least one of the host's atoms has left its own site, which may take a high barrier. The values assume that such an atom stays near, though it may go off altogether and leave the guest with a vacancy. By the quicker settings, the guest in the undisturbed crystal lies about 2.3 eV higher, and would have a higher solution energy, a stronger binding to vacancies and perhaps a lower barrier, by up to that much. Its own record lists a doubt.", "r²SCAN": -0.78, "r²SCAN+rVV10": -1.01, "PBEsol": -1.14, "RPBE": -0.35}, {"member": "AuAl₂", "note": "In the lowest interstitial at least one of the host's atoms has left its own site, which may take a high barrier. The values assume that such an atom stays near, though it may go off altogether and leave the guest with a vacancy. By the quicker settings, the guest in the undisturbed crystal lies about 0.4 eV higher, and would have a higher solution energy, a stronger binding to vacancies and perhaps a lower barrier, by up to that much. Its own record lists a doubt.", "r²SCAN": 1.07, "r²SCAN+rVV10": 0.89, "PBEsol": 0.86, "RPBE": 1.39}]}, {"quantity": "the static migration barrier in the easiest direction, in eV", "methods_and_checks": ["Calculated in VASP, in an ideal crystal, at r²SCAN's structures, which began from learned potentials' searches. The other methods are single points. We found no sound measurement for this sort of guest and host, so these values are unchecked."], "members": [{"member": "Al₃Sc", "note": "With vacancies in equilibrium, r²SCAN has at most about 10^-11 of the guests as interstitials at 400 °C.", "r²SCAN": 0.88, "r²SCAN+rVV10": 0.9, "PBEsol": 0.71, "RPBE": 0.71}, {"member": "ScAl", "note": "With vacancies in equilibrium, r²SCAN has at most about 10^-1 of the guests as interstitials at 400 °C. Its own record lists a doubt.", "r²SCAN": 1.12, "r²SCAN+rVV10": 1.12, "PBEsol": 0.98, "RPBE": 0.98}, {"member": "TiAl", "note": "With vacancies in equilibrium, r²SCAN has at most about 10^-3 of the guests as interstitials at 400 °C. Its own record lists a doubt.", "r²SCAN": 2.0, "r²SCAN+rVV10": 2.0, "PBEsol": 1.96, "RPBE": 1.81}, {"member": "TiAl₃", "note": "With vacancies in equilibrium, r²SCAN has at most about 10^-16 of the guests as interstitials at 400 °C. Its own record lists a doubt.", "r²SCAN": 0.64, "PBEsol": 0.77, "RPBE": 0.64}, {"member": "CoAl", "note": "With vacancies in equilibrium, r²SCAN has at most about 10^-20 of the guests as interstitials at 400 °C. Its own record lists a doubt.", "r²SCAN": 0.58, "r²SCAN+rVV10": 0.58, "PBEsol": 0.6, "RPBE": 0.54}, {"member": "NiAl", "note": "With vacancies in equilibrium, r²SCAN has at most about 10^-12 of the guests as interstitials at 400 °C. Its own record lists a doubt.", "r²SCAN": 0.41, "r²SCAN+rVV10": 0.42, "PBEsol": 0.43, "RPBE": 0.37}, {"member": "Ni₂Al₃", "note": "In its lowest form the guest has taken a host atom's site, and pushed that atom out. In the lowest interstitial at least one of the host's atoms has left its own site, which may take a high barrier. The values assume that such an atom stays near, though it may go off altogether and leave the guest with a vacancy. By the quicker settings, the guest in the undisturbed crystal lies about 0.5 eV higher, and would have a higher solution energy, a stronger binding to vacancies and perhaps a lower barrier, by up to that much. Its own record lists a doubt.", "r²SCAN": 0.81, "r²SCAN+rVV10": 0.78, "PBEsol": 0.7, "RPBE": 0.84}, {"member": "Ni₃Al", "note": "With vacancies in equilibrium, r²SCAN has at most about 10^-9 of the guests as interstitials at 400 °C. Its own record lists a doubt.", "r²SCAN": 1.76, "r²SCAN+rVV10": 1.78, "PBEsol": 1.89, "RPBE": 1.61}, {"member": "CuAl₂", "note": "With vacancies in equilibrium, r²SCAN has at most about 10^-1 of the guests as interstitials at 400 °C.", "r²SCAN": 1.27, "r²SCAN+rVV10": 1.27, "PBEsol": 1.03, "RPBE": 0.99}, {"member": "NbAl₃", "note": "With vacancies in equilibrium, r²SCAN has at most about 10^-16 of the guests as interstitials at 400 °C.", "r²SCAN": 1.04, "r²SCAN+rVV10": 1.03, "PBEsol": 1.1, "RPBE": 1.05}, {"member": "RuAl", "note": "With vacancies in equilibrium, r²SCAN has at most about 10^-13 of the guests as interstitials at 400 °C.", "r²SCAN": 1.13, "r²SCAN+rVV10": 1.14, "PBEsol": 1.16, "RPBE": 1.12}, {"member": "Ru₂Al₃", "note": "With vacancies in equilibrium, r²SCAN has at most about 10^-11 of the guests as interstitials at 400 °C.", "r²SCAN": 2.35, "r²SCAN+rVV10": 2.36, "PBEsol": 2.23, "RPBE": 2.14}, {"member": "RhAl", "note": "With vacancies in equilibrium, r²SCAN has at most about 10^-13 of the guests as interstitials at 400 °C. Its own record lists a doubt.", "r²SCAN": 0.6, "r²SCAN+rVV10": 0.61, "PBEsol": 0.61, "RPBE": 0.55}, {"member": "IrAl", "note": "With vacancies in equilibrium, r²SCAN has at most about 10^-23 of the guests as interstitials at 400 °C. Its own record lists a doubt.", "r²SCAN": 0.76, "r²SCAN+rVV10": 0.78, "PBEsol": 0.75, "RPBE": 0.67}, {"member": "PtAl₂", "note": "In its lowest form the guest has taken a host atom's site, and pushed that atom out. In the lowest interstitial at least one of the host's atoms has left its own site, which may take a high barrier. The values assume that such an atom stays near, though it may go off altogether and leave the guest with a vacancy. By the quicker settings, the guest in the undisturbed crystal lies about 2.3 eV higher, and would have a higher solution energy, a stronger binding to vacancies and perhaps a lower barrier, by up to that much. Its own record lists a doubt.", "r²SCAN": 2.29, "r²SCAN+rVV10": 2.38, "PBEsol": 2.33, "RPBE": 1.96}, {"member": "AuAl₂", "note": "In the lowest interstitial at least one of the host's atoms has left its own site, which may take a high barrier. The values assume that such an atom stays near, though it may go off altogether and leave the guest with a vacancy. By the quicker settings, the guest in the undisturbed crystal lies about 0.4 eV higher, and would have a higher solution energy, a stronger binding to vacancies and perhaps a lower barrier, by up to that much. With vacancies in equilibrium, r²SCAN has at most about 10^-3 of the guests as interstitials at 400 °C. Its own record lists a doubt.", "r²SCAN": 0.78, "r²SCAN+rVV10": 0.82, "PBEsol": 0.66, "RPBE": 0.55}]}, {"quantity": "log₁₀ of a lone interstitial's diffusivity in m²/s, in the fastest direction at 400 °C, by transition-state theory with the guest's own vibrations", "methods_and_checks": ["Calculated in VASP, in an ideal crystal, at r²SCAN's structures, which began from learned potentials' searches. The other methods are single points. We found no sound measurement for this sort of guest and host, so these values are unchecked."], "members": [{"member": "Al₃Sc", "note": "With vacancies in equilibrium, r²SCAN has at most about 10^-11 of the guests as interstitials at 400 °C.", "r²SCAN": -13.4, "r²SCAN+rVV10": -13.6, "PBEsol": -12.1, "RPBE": -12.1}, {"member": "ScAl", "note": "With vacancies in equilibrium, r²SCAN has at most about 10^-1 of the guests as interstitials at 400 °C. Its own record lists a doubt.", "r²SCAN": -14.4, "r²SCAN+rVV10": -14.4, "PBEsol": -13.4, "RPBE": -13.3}, {"member": "TiAl", "note": "With vacancies in equilibrium, r²SCAN has at most about 10^-3 of the guests as interstitials at 400 °C. Its own record lists a doubt.", "r²SCAN": -20.2, "r²SCAN+rVV10": -20.2, "PBEsol": -19.9, "RPBE": -18.8}, {"member": "TiAl₃", "note": "With vacancies in equilibrium, r²SCAN has at most about 10^-16 of the guests as interstitials at 400 °C. Its own record lists a doubt.", "r²SCAN": -11.0, "r²SCAN+rVV10": -11.0, "PBEsol": -12.0, "RPBE": -11.1}, {"member": "CoAl", "note": "With vacancies in equilibrium, r²SCAN has at most about 10^-20 of the guests as interstitials at 400 °C. Its own record lists a doubt.", "r²SCAN": -11.2, "r²SCAN+rVV10": -11.3, "PBEsol": -11.4, "RPBE": -10.9}, {"member": "NiAl", "note": "With vacancies in equilibrium, r²SCAN has at most about 10^-12 of the guests as interstitials at 400 °C. Its own record lists a doubt.", "r²SCAN": -10.3, "r²SCAN+rVV10": -10.4, "PBEsol": -10.5, "RPBE": -10.0}, {"member": "Ni₂Al₃", "note": "In its lowest form the guest has taken a host atom's site, and pushed that atom out. In the lowest interstitial at least one of the host's atoms has left its own site, which may take a high barrier. The values assume that such an atom stays near, though it may go off altogether and leave the guest with a vacancy. By the quicker settings, the guest in the undisturbed crystal lies about 0.5 eV higher, and would have a higher solution energy, a stronger binding to vacancies and perhaps a lower barrier, by up to that much. Its own record lists a doubt.", "r²SCAN": -12.6, "r²SCAN+rVV10": -12.4, "PBEsol": -11.6, "RPBE": -12.6}, {"member": "Ni₃Al", "note": "With vacancies in equilibrium, r²SCAN has at most about 10^-9 of the guests as interstitials at 400 °C. Its own record lists a doubt.", "r²SCAN": -18.2, "r²SCAN+rVV10": -18.3, "PBEsol": -19.2, "RPBE": -17.1}, {"member": "CuAl₂", "note": "With vacancies in equilibrium, r²SCAN has at most about 10^-1 of the guests as interstitials at 400 °C.", "r²SCAN": -15.4, "r²SCAN+rVV10": -15.3, "PBEsol": -13.5, "RPBE": -13.3}, {"member": "NbAl₃", "note": "With vacancies in equilibrium, r²SCAN has at most about 10^-16 of the guests as interstitials at 400 °C.", "r²SCAN": -14.0, "r²SCAN+rVV10": -13.9, "PBEsol": -14.3, "RPBE": -13.9}, {"member": "RuAl", "note": "With vacancies in equilibrium, r²SCAN has at most about 10^-13 of the guests as interstitials at 400 °C.", "r²SCAN": -14.3, "r²SCAN+rVV10": -14.3, "PBEsol": -14.5, "RPBE": -14.2}, {"member": "Ru₂Al₃", "note": "With vacancies in equilibrium, r²SCAN has at most about 10^-11 of the guests as interstitials at 400 °C.", "r²SCAN": -24.0, "r²SCAN+rVV10": -24.1, "PBEsol": -23.1, "RPBE": -22.4}, {"member": "RhAl", "note": "With vacancies in equilibrium, r²SCAN has at most about 10^-13 of the guests as interstitials at 400 °C. Its own record lists a doubt.", "r²SCAN": -11.4, "r²SCAN+rVV10": -11.5, "PBEsol": -11.5, "RPBE": -11.0}, {"member": "IrAl", "note": "With vacancies in equilibrium, r²SCAN has at most about 10^-23 of the guests as interstitials at 400 °C. Its own record lists a doubt.", "r²SCAN": -12.8, "r²SCAN+rVV10": -12.8, "PBEsol": -12.7, "RPBE": -12.1}, {"member": "PtAl₂", "note": "In its lowest form the guest has taken a host atom's site, and pushed that atom out. In the lowest interstitial at least one of the host's atoms has left its own site, which may take a high barrier. The values assume that such an atom stays near, though it may go off altogether and leave the guest with a vacancy. By the quicker settings, the guest in the undisturbed crystal lies about 2.3 eV higher, and would have a higher solution energy, a stronger binding to vacancies and perhaps a lower barrier, by up to that much. Its own record lists a doubt.", "r²SCAN": -24.2, "r²SCAN+rVV10": -24.8, "PBEsol": -24.3, "RPBE": -21.5}, {"member": "AuAl₂", "note": "In the lowest interstitial at least one of the host's atoms has left its own site, which may take a high barrier. The values assume that such an atom stays near, though it may go off altogether and leave the guest with a vacancy. By the quicker settings, the guest in the undisturbed crystal lies about 0.4 eV higher, and would have a higher solution energy, a stronger binding to vacancies and perhaps a lower barrier, by up to that much. With vacancies in equilibrium, r²SCAN has at most about 10^-3 of the guests as interstitials at 400 °C. Its own record lists a doubt.", "r²SCAN": -12.0, "r²SCAN+rVV10": -12.2, "PBEsol": -11.0, "RPBE": -10.2}], "agreement": {"margin": 0.3, "all methods": {"on_each_member's_sign": {"agree": 16, "disagree": 0}, "on_each_pair's_order": {"agree": 97, "disagree": 12, "too_close_to_tell": 11}}, "r²SCAN+rVV10 against r²SCAN": {"on_each_member's_sign": {"agree": 16, "disagree": 0}, "on_each_pair's_order": {"agree": 112, "disagree": 0, "too_close_to_tell": 8}, "mean_difference": -0.0688, "mean_absolute_difference_as_percent_of_the_mean_size": 0.8, "mean_absolute_difference_in_changes_between_members_as_percent_of_their_mean_size": 3.8}, "PBEsol against r²SCAN": {"on_each_member's_sign": {"agree": 16, "disagree": 0}, "on_each_pair's_order": {"agree": 101, "disagree": 9, "too_close_to_tell": 10}, "mean_difference": 0.275, "mean_absolute_difference_as_percent_of_the_mean_size": 4.4, "mean_absolute_difference_in_changes_between_members_as_percent_of_their_mean_size": 19.8}, "RPBE against r²SCAN": {"on_each_member's_sign": {"agree": 16, "disagree": 0}, "on_each_pair's_order": {"agree": 103, "disagree": 7, "too_close_to_tell": 10}, "mean_difference": 0.931, "mean_absolute_difference_as_percent_of_the_mean_size": 6.3, "mean_absolute_difference_in_changes_between_members_as_percent_of_their_mean_size": 20.3}}}]}